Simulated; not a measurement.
{"material": "Fd-3m NdPt₂(110) on Fm-3m K₂SnCl₆(110)", "family": "metals on semiconductors and insulators", "design": {"substrate": "K2SnCl6", "film": "NdPt2", "fit": 1}, "method": "One abrupt interface between two stoichiometric slabs in vacuum, at 0 K, with the film strained to the substrate. Indices are on the axes of each space group's standard setting. Each crystal was relaxed beforehand in r²SCAN+rVV10 in VASP. The learned potential PET-MAD ranked its faces and endings, and with D3 chose the arrangement, and but for magnetic metals and some other magnets set the film's thinning and inner displacements and each slab's far face, which DFT holds as they are. r²SCAN+rVV10 in our DFT code (PAW, 480 eV, dipole correction) relaxed up to 6 Å on each side of the interface, and the same atoms of each slab alone, for up to three pairs of endings. The values are those of the pair with the highest work of separation less the cost of its two cuts, which is the potential's less what the bare slabs gain in DFT. Band edges are those of the unstrained bulk crystals in HSE06, plus any spin–orbit shift from r²SCAN in VASP, lined up by the atoms' potentials in each slab's middle, and followed to the interface along any field there.", "check_against_measurements": {"summary": "The barriers were compared with published measurements on 249 pairs, whatever face was measured and with a pair's two barriers related by its measured gap, and were 0.45 eV off for electrons and 0.53 for holes (root mean square), with the largest misses on wide gaps. Their differences between two substrates under one metal beat predicting none, though for electrons only narrowly without the gaps of over 5 eV, but those between two metals on one substrate didn't: they were 0.44 eV off against 0.38, though 70% of those measured at 0.2 eV or more had the right sign. The works were compared with those of 62 pairs, mostly from liquid drops on ceramics or glass and then raised by 28% (the median by which the solid metals' calculated surface energies exceed their liquids' measured surface tensions), and were 0.76 J/m² too high on average, most of all on nitrides, SiC and diamond, and their differences were worse than predicting none (1.04 against 0.54 J/m²). The dipole is unchecked. Where two metals' barriers were calculated to differ by 0.65 eV or more, the measured difference was typically a third of that, so a ranking of metals is the calculation's, and may not hold in real contacts. The 25 electron barriers that were calculated at 0.6 eV or less, with 1.5 eV or more for holes, were 0.5 eV too low on average. About a fifth of the library was added after this comparison: most of its magnets, ordered alloys and semimetals, every crystal of over 24 atoms, and those with Pr, Nd or a noble gas. Eleven electron barriers with those metals, seven of them Cr's, were then 0.77 eV off, or 0.43 without Cr on BN, which was 2.2 eV too low. Three more were stopped unfinished.", "properties": {"electron barrier": {"bar": "missed, with an error in a change of substrate of 0.63 eV, against a bar of 0.40 and 1.31 for predicting no change", "least_change_taken_as_resolved": "0.65 eV"}, "hole barrier": {"bar": "missed, with an error in a change of substrate of 0.80 eV, against a bar of 0.40 and 1.71 for predicting no change", "least_change_taken_as_resolved": "0.8 eV"}}, "failed": {"a barrier's change between two metals on one substrate": "an error of 0.44 eV, against a bar of 0.40 and 0.38 for predicting no change", "work of separation": "an error in a change of 1.04 J/m², against a bar of 0.45 and 0.54 for predicting no change"}}, "known_limit": "Against measurements of liquid metals on crystals with a gap, this method's works of separation did worse than predicting no change. They are those of ideal, clean faces, and can be many times the measured ones, above all on diamond, SiC and nitrides. Our DFT code often warns that a k-mesh, which is shifted off Γ, lacks the crystal's symmetry. For 107 bulk crystals with that warning, the HSE06 gaps were within 0.1 eV of VASP's. Its effect on the slabs is untested.", "warnings": ["The 4f electrons of Nd are held in the core, as for a trivalent atom, by pslibrary's PAW files with an added f projector that was set by agreement with VASP.", "Nothing tests how far the two crystals would react in time, or whether this interface could be grown. Other faces, endings or oxygen contents can give very different values."], "caution": "Some of these results are doubtful; see the notes after them.", "substrate": {"formula": "K2SnCl6", "space_group": "Fm-3m", "lattice_lengths_A": [9.881, 9.881, 9.881], "face": "(110)", "cells_in_the_ending": 1, "outer_planes_before_relaxing": "Cl₂, K₂SnCl₂ at 1.7 Å (the cut goes through a plane of Cl₄, and leaves it partly filled, with Cl₂)", "on_the_relaxed_bare_face": "each element's outermost atom lies at a depth of 0.0 Å for Cl, 1.6 Å for Sn and 1.9 Å for K", "hse06_gap_eV": 3.7, "r2scan_rvv10_gap_without_spin_orbit_coupling_eV": 2.86, "spin_orbit_coupling_included": true, "bare_ionisation_energy_eV": 8.25, "bare_electron_affinity_eV": 4.55}, "film": {"formula": "NdPt2", "space_group": "Fd-3m", "lattice_lengths_A": [7.74, 7.74, 7.74], "face": "(110)", "cells_in_the_ending": 1, "outer_planes_before_relaxing": "Pt, Nd₂Pt₂ at 1.4 Å, Pt₂ at 2.7 Å (the cut goes through a plane of Pt₂, and leaves it partly filled, with Pt)", "on_the_relaxed_bare_face": "each element's outermost atom lies at a depth of 0.0 Å for Nd and 0.5 Å for Pt", "note": "The lattice lengths are the unstrained crystal's, and the bare levels the strained film's.", "bare_work_function_eV": 3.37}, "fit": "3 cells of NdPt₂(110) on 2 of K₂SnCl₆(110), with [1-1-2] along [001], in 138.1 Å² and 198 atoms; the film is strained by +4.2% and +4.2% in the plane and −3.1% along its normal", "values": {"electron_barrier_eV": 0.03, "hole_barrier_eV": 3.67, "work_of_separation_J_per_m2": 1.69, "shortest_distance_across_A": 2.49, "interface_dipole_eV": -1.21}, "standard_errors": {"electron_barrier_eV": 0.2, "hole_barrier_eV": 0.2, "interface_dipole_eV": 0.2}, "definitions": {"electron_barrier_eV": "The substrate's conduction edge less the Fermi level.", "hole_barrier_eV": "The Fermi level less the substrate's valence edge.", "work_of_separation_J_per_m2": "The energy to part the interface into two relaxed slabs, with the film still strained.", "shortest_distance_across_A": "The shortest distance between an atom of the substrate and one of the film.", "interface_dipole_eV": "How far joining raises the film's levels against the substrate's, from where a common vacuum level puts them.", "standard_errors": "Rough allowances for tied endings, a field in a slab, charge in r²SCAN's bands or a semimetal's gap on the k-mesh. They aren't statistical, and leave out the method's own error."}, "search": ["the learned potential PET-MAD, with D3's dispersion, relaxed 30 placings of 3 pairs of endings, and has a work of separation of 1.71 J/m² for this one", "K₂SnCl₆ ends, before relaxing and in one cell of its face, in Cl₂, K₂SnCl₂ at 1.7 Å (the cut goes through a plane of Cl₄, and leaves it partly filled, with Cl₂)", "NdPt₂ ends, before relaxing and in one cell of its face, in Pt, Nd₂Pt₂ at 1.4 Å, Pt₂ at 2.7 Å (the cut goes through a plane of Pt₂, and leaves it partly filled, with Pt)", "the potential has no spin, and was given La in place of Nd"], "other_endings": ["in the same DFT with NdPt₂ ending in Pt₂, Nd₂Pt₂ at 1.4 Å, Pt₂ at 2.7 Å, which ranks 0.39 J/m² behind: electron barrier 0.06 eV, hole barrier 3.64 eV, dipole −0.56 eV and work of separation 1.32 J/m², with a bare work function of 4.05 eV for NdPt₂ and Pt–Cl nearest across (its joined cell's furthest atom, of Cl, moved 4.21 Å; less sure, for charge in r²SCAN's own bands, a rearranged joined cell and the start of a reaction or of mixing)"], "bonding": "shortest distance across 2.49 Å (Pt–Cl, the film's atom first); contacts within 1.17 times their covalent radii and 0.7 Å of both atoms' shortest: Pt–Cl 1.4 per nm² at 2.49–2.56 Å, Pt–Sn 1.4 per nm² at 2.52–2.59 Å, Nd–Cl 12.3 per nm² at 2.75–3.01 Å", "structure": {"cell_A": [[0.0, 9.881, 0.0], [-13.973, 0.0, 0.0], [0.0, 0.0, 48.0]], "symbols": "Cl Cl K K Sn Cl Cl Cl Cl Cl Cl K K Sn Cl Cl Cl Cl Cl Cl K K Sn Cl Cl Cl Cl Cl Cl K K Sn Cl Cl Cl Cl Cl Cl K K Sn Cl Cl Cl Cl Cl Cl K K Sn Cl Cl Cl Cl Cl Cl K K Sn Cl Cl Cl Cl Cl Cl K K Sn Cl Cl Cl Cl Cl Cl K K Sn Cl Cl Cl Cl Cl Cl K K Sn Cl Cl Cl Cl Cl Cl K K Sn Cl Cl Cl Cl Cl Cl K K Sn Cl Cl Cl Cl Pt Nd Nd Pt Pt Pt Pt Nd Nd Pt Pt Pt Pt Nd Nd Pt Pt Pt Pt Nd Nd Pt Pt Pt Pt Nd Nd Pt Pt Pt Pt Nd Nd Pt Pt Pt Pt Nd Nd Pt Pt Pt Pt Nd Nd Pt Pt Pt Pt Nd Nd Pt Pt Pt Pt Nd Nd Pt Pt Pt Pt Nd Nd Pt Pt Pt Pt Nd Nd Pt Pt Pt Pt Nd Nd Pt Pt Pt Pt Nd Nd Pt Pt Pt Pt Nd Nd Pt Pt Pt", "substrate_atoms": 108, "positions_from_the_learned_potential_A": [[-5.29, 4.95, 6.53], [-1.7, 4.94, 6.53], [-6.99, 7.16, 8.46], [-6.99, 2.73, 8.45], [-3.5, 4.94, 8.14], [-3.5, 2.5, 8.23], [-3.49, 7.38, 8.23], [-1.82, 4.94, 9.97], [-5.18, 4.94, 9.96], [-1.7, 0.01, 9.96], [-5.29, 9.88, 9.96], [-3.5, 2.5, 11.7], [-3.5, 7.38, 11.7], [-6.99, 0.0, 11.71], [-7.0, 7.44, 11.73], [-6.98, 2.44, 11.73], [-5.26, 9.88, 13.43], [-1.72, 9.88, 13.43], [-5.22, 4.94, 13.48], [-1.77, 4.94, 13.48], [-6.99, 7.41, 15.2], [-6.99, 2.47, 15.2], [-3.49, 4.94, 15.2], [-3.49, 2.5, 15.2], [-3.49, 7.38, 15.2], [-1.77, 4.94, 16.92], [-5.22, 4.94, 16.92], [-1.72, 9.88, 16.97], [-5.26, 9.88, 16.97], [-3.49, 2.47, 18.69], [-3.49, 7.41, 18.69], [-6.99, 0.0, 18.69], [-6.99, 7.44, 18.69], [-6.99, 2.44, 18.69], [-5.26, 0.0, 20.42], [-1.72, 0.0, 20.42], [-5.22, 4.94, 20.46], [-1.77, 4.94, 20.46], [-6.9, 7.45, 21.95], [-7.03, 2.44, 21.89], [-3.49, 4.86, 22.15], [-3.64, 2.42, 22.03], [-3.35, 7.32, 22.33], [-1.75, 4.53, 23.88], [-5.26, 4.92, 23.89], [-1.58, 0.34, 24.1], [-5.3, 9.73, 24.18], [-3.72, 2.47, 25.11], [-3.66, 7.44, 25.44], [-6.8, 0.55, 26.1], [-7.24, 7.98, 26.73], [-5.16, 5.32, 27.27], [-3.53, 0.23, 27.08], [-2.02, 3.61, 27.42], [-12.27, 4.95, 6.53], [-8.69, 4.94, 6.53], [-0.0, 7.16, 8.46], [-0.01, 2.73, 8.45], [-10.48, 4.94, 8.14], [-10.49, 2.5, 8.23], [-10.48, 7.38, 8.23], [-8.8, 4.94, 9.97], [-12.17, 4.94, 9.96], [-8.69, 0.01, 9.96], [-12.27, 9.88, 9.96], [-10.48, 2.5, 11.7], [-10.48, 7.38, 11.7], [-0.0, 0.0, 11.71], [-0.01, 7.44, 11.73], [-13.97, 2.44, 11.73], [-12.25, 9.88, 13.43], [-8.71, 9.88, 13.43], [-12.2, 4.94, 13.48], [-8.76, 4.94, 13.48], [0.0, 7.41, 15.2], [0.0, 2.47, 15.2], [-10.48, 4.94, 15.2], [-10.48, 2.5, 15.2], [-10.48, 7.38, 15.2], [-8.76, 4.94, 16.92], [-12.2, 4.94, 16.92], [-8.71, 9.88, 16.97], [-12.25, 9.88, 16.97], [-10.48, 2.47, 18.69], [-10.48, 7.41, 18.69], [0.0, 0.0, 18.69], [0.0, 7.44, 18.69], [0.0, 2.44, 18.69], [-12.25, 0.0, 20.42], [-8.71, 0.0, 20.42], [-12.2, 4.94, 20.46], [-8.76, 4.94, 20.46], [-13.96, 7.45, 22.06], [-0.02, 2.43, 21.94], [-10.47, 4.96, 22.19], [-10.56, 2.51, 22.24], [-10.45, 7.42, 22.23], [-8.67, 4.95, 23.98], [-12.11, 5.0, 24.16], [-8.53, 0.41, 24.22], [-12.21, 9.7, 24.47], [-10.31, 2.59, 25.35], [-10.11, 7.59, 25.3], [-0.17, 9.66, 26.02], [-0.47, 7.06, 25.5], [-12.85, 2.47, 26.88], [-11.68, 7.59, 28.35], [-9.92, 0.21, 27.38], [-9.46, 5.89, 41.47], [-12.6, 1.45, 40.43], [-11.71, 7.67, 40.53], [-9.81, 2.87, 39.9], [-12.17, 4.55, 39.91], [-9.96, 0.23, 39.24], [-9.78, 5.42, 38.92], [-8.06, 2.93, 37.51], [-11.57, 2.91, 37.53], [-0.49, 1.27, 37.67], [-12.13, 9.5, 37.67], [-9.78, 5.42, 36.27], [-9.81, 0.44, 36.36], [-12.75, 1.24, 34.96], [-11.54, 7.89, 34.96], [-9.82, 2.92, 34.96], [-12.14, 4.56, 34.96], [-9.85, 0.4, 33.72], [-9.79, 5.39, 33.61], [-7.93, 2.98, 32.27], [-11.68, 3.1, 32.35], [-0.51, 1.4, 32.25], [-12.15, 9.68, 32.34], [-9.61, 5.4, 30.93], [-9.82, 0.36, 31.03], [-12.15, 0.75, 29.24], [-13.49, 5.18, 27.53], [-9.78, 2.8, 29.96], [-12.1, 4.21, 29.79], [-9.78, 5.12, 28.34], [-0.15, 9.19, 41.47], [-3.29, 4.75, 40.43], [-2.39, 1.08, 40.53], [-0.5, 6.17, 39.9], [-2.86, 7.84, 39.91], [-0.64, 3.53, 39.24], [-0.47, 8.71, 38.92], [-12.72, 6.22, 37.51], [-2.25, 6.2, 37.53], [-5.15, 4.57, 37.67], [-2.81, 2.92, 37.67], [-0.47, 8.71, 36.27], [-0.5, 3.73, 36.36], [-3.43, 4.53, 34.96], [-2.22, 1.3, 34.96], [-0.5, 6.21, 34.96], [-2.82, 7.86, 34.96], [-0.56, 3.72, 33.68], [-0.46, 8.77, 33.65], [-12.24, 6.84, 31.16], [-1.96, 6.3, 32.41], [-5.11, 4.6, 32.29], [-2.81, 2.99, 32.21], [-0.47, 8.87, 31.01], [-0.55, 3.86, 30.87], [-3.57, 4.91, 29.58], [-2.27, 1.34, 29.33], [-0.81, 6.33, 29.76], [-2.86, 8.08, 29.96], [-0.57, 9.05, 28.45], [-4.8, 2.6, 41.47], [-7.95, 8.04, 40.43], [-7.05, 4.38, 40.53], [-5.16, 9.46, 39.9], [-7.52, 1.25, 39.91], [-5.3, 6.82, 39.24], [-5.12, 2.12, 38.92], [-3.4, 9.51, 37.51], [-6.91, 9.49, 37.53], [-9.8, 7.86, 37.67], [-7.47, 6.21, 37.67], [-5.13, 2.12, 36.27], [-5.16, 7.02, 36.36], [-8.09, 7.82, 34.96], [-6.88, 4.6, 34.96], [-5.16, 9.51, 34.96], [-7.48, 1.27, 34.96], [-5.15, 6.97, 33.7], [-5.14, 2.1, 33.55], [-3.41, 9.63, 32.35], [-6.93, 9.37, 32.26], [-9.71, 7.85, 32.33], [-7.4, 6.22, 32.31], [-5.02, 2.34, 30.69], [-5.08, 7.04, 31.0], [-8.79, 7.98, 29.23], [-7.26, 4.01, 28.67], [-5.17, 9.52, 30.02], [-7.54, 1.16, 29.98], [-5.67, 1.68, 28.16]], "relaxed_positions_A": [[-5.29, 4.95, 6.53], [-1.7, 4.94, 6.53], [-6.99, 7.16, 8.46], [-6.99, 2.73, 8.45], [-3.5, 4.94, 8.14], [-3.5, 2.5, 8.23], [-3.49, 7.38, 8.23], [-1.82, 4.94, 9.97], [-5.18, 4.94, 9.96], [-1.7, 0.01, 9.96], [-5.29, 9.88, 9.96], [-3.5, 2.5, 11.7], [-3.5, 7.38, 11.7], [-6.99, 0.0, 11.71], [-7.0, 7.44, 11.73], [-6.98, 2.44, 11.73], [-5.26, 9.88, 13.43], [-1.72, 9.88, 13.43], [-5.22, 4.94, 13.48], [-1.77, 4.94, 13.48], [-6.99, 7.41, 15.2], [-6.99, 2.47, 15.2], [-3.49, 4.94, 15.2], [-3.49, 2.5, 15.2], [-3.49, 7.38, 15.2], [-1.77, 4.94, 16.92], [-5.22, 4.94, 16.92], [-1.72, 9.88, 16.97], [-5.26, 9.88, 16.97], [-3.49, 2.47, 18.69], [-3.49, 7.41, 18.69], [-6.99, 0.0, 18.69], [-6.99, 7.44, 18.69], [-6.99, 2.44, 18.69], [-5.26, 0.0, 20.42], [-1.72, 0.0, 20.42], [-5.22, 4.94, 20.46], [-1.77, 4.94, 20.46], [-7.04, 7.48, 21.89], [-7.16, 2.4, 21.9], [-3.5, 4.87, 22.17], [-3.7, 2.43, 22.01], [-3.36, 7.3, 22.38], [-1.74, 4.48, 23.84], [-5.36, 4.94, 23.86], [-1.63, 0.4, 24.07], [-5.39, 9.81, 24.25], [-3.81, 2.55, 25.09], [-3.89, 7.52, 25.59], [-6.93, 0.57, 26.19], [-7.25, 7.98, 26.91], [-5.05, 5.33, 27.39], [-3.52, 0.42, 27.08], [-2.1, 3.59, 27.43], [-12.27, 4.95, 6.53], [-8.69, 4.94, 6.53], [-0.0, 7.16, 8.46], [-0.01, 2.73, 8.45], [-10.48, 4.94, 8.14], [-10.49, 2.5, 8.23], [-10.48, 7.38, 8.23], [-8.8, 4.94, 9.97], [-12.17, 4.94, 9.96], [-8.69, 0.01, 9.96], [-12.27, 9.88, 9.96], [-10.48, 2.5, 11.7], [-10.48, 7.38, 11.7], [-0.0, 0.0, 11.71], [-0.01, 7.44, 11.73], [-13.97, 2.44, 11.73], [-12.25, 9.88, 13.43], [-8.71, 9.88, 13.43], [-12.2, 4.94, 13.48], [-8.76, 4.94, 13.48], [0.0, 7.41, 15.2], [0.0, 2.47, 15.2], [-10.48, 4.94, 15.2], [-10.48, 2.5, 15.2], [-10.48, 7.38, 15.2], [-8.76, 4.94, 16.92], [-12.2, 4.94, 16.92], [-8.71, 9.88, 16.97], [-12.25, 9.88, 16.97], [-10.48, 2.47, 18.69], [-10.48, 7.41, 18.69], [0.0, 0.0, 18.69], [0.0, 7.44, 18.69], [0.0, 2.44, 18.69], [-12.25, 0.0, 20.42], [-8.71, 0.0, 20.42], [-12.2, 4.94, 20.46], [-8.76, 4.94, 20.46], [-13.78, 7.46, 22.07], [0.08, 2.42, 21.91], [-10.46, 4.93, 22.31], [-10.62, 2.26, 22.15], [-10.36, 7.61, 22.21], [-8.48, 4.63, 26.14], [-11.98, 5.23, 25.37], [-8.59, 0.39, 24.27], [-12.32, 9.53, 24.43], [-10.58, 2.44, 25.24], [-10.05, 7.58, 25.3], [-0.26, 9.55, 25.98], [-0.84, 7.0, 25.65], [-12.95, 2.3, 27.08], [-11.69, 7.63, 28.68], [-10.04, 0.14, 27.4], [-9.42, 5.94, 41.36], [-12.57, 1.5, 40.32], [-11.67, 7.72, 40.42], [-9.78, 2.92, 39.79], [-12.14, 4.6, 39.79], [-9.92, 0.28, 39.13], [-9.74, 5.47, 38.81], [-8.02, 2.98, 37.4], [-11.53, 2.96, 37.41], [-0.45, 1.32, 37.55], [-12.09, 9.55, 37.56], [-9.75, 5.47, 36.16], [-9.78, 0.49, 36.24], [-12.71, 1.29, 34.84], [-11.5, 7.94, 34.85], [-9.78, 2.97, 34.85], [-12.1, 4.61, 34.85], [-9.8, 0.48, 33.62], [-9.77, 5.42, 33.5], [-7.91, 3.06, 32.2], [-11.63, 3.01, 32.26], [-0.43, 1.4, 32.22], [-12.09, 9.65, 32.28], [-9.62, 5.45, 30.81], [-9.74, 0.42, 30.99], [-12.21, 0.59, 29.31], [-13.63, 5.0, 27.57], [-9.73, 2.83, 29.94], [-11.97, 4.32, 29.79], [-9.79, 4.94, 28.23], [-0.11, 9.23, 41.36], [-3.25, 4.8, 40.32], [-2.35, 1.13, 40.42], [-0.46, 6.22, 39.79], [-2.82, 7.89, 39.79], [-0.6, 3.57, 39.13], [-0.43, 8.76, 38.81], [-12.68, 6.27, 37.4], [-2.21, 6.25, 37.41], [-5.11, 4.62, 37.55], [-2.78, 2.97, 37.56], [-0.43, 8.76, 36.16], [-0.46, 3.78, 36.24], [-3.39, 4.58, 34.84], [-2.18, 1.35, 34.85], [-0.46, 6.26, 34.85], [-2.78, 7.91, 34.85], [-0.51, 3.81, 33.55], [-0.41, 8.78, 33.56], [-12.33, 6.69, 31.44], [-2.04, 6.33, 32.36], [-5.11, 4.63, 32.27], [-2.77, 3.01, 32.17], [-0.46, 8.88, 30.95], [-0.48, 3.82, 30.8], [-3.51, 4.85, 29.66], [-2.24, 1.41, 29.4], [-0.81, 6.37, 29.8], [-2.85, 8.11, 29.94], [-0.74, 9.03, 28.41], [-4.76, 2.65, 41.36], [-7.91, 8.09, 40.32], [-7.01, 4.43, 40.42], [-5.12, 9.51, 39.79], [-7.48, 1.3, 39.79], [-5.26, 6.87, 39.13], [-5.09, 2.17, 38.81], [-3.36, 9.56, 37.4], [-6.87, 9.54, 37.41], [-9.77, 7.91, 37.55], [-7.43, 6.26, 37.56], [-5.09, 2.17, 36.16], [-5.12, 7.07, 36.24], [-8.05, 7.87, 34.84], [-6.84, 4.65, 34.85], [-5.12, 9.56, 34.85], [-7.44, 1.32, 34.85], [-5.13, 7.04, 33.59], [-5.09, 2.11, 33.45], [-3.37, 9.65, 32.32], [-6.9, 9.43, 32.24], [-9.7, 7.9, 32.29], [-7.41, 6.27, 32.26], [-5.01, 2.33, 30.68], [-5.04, 7.03, 30.95], [-8.9, 8.01, 29.34], [-7.15, 3.98, 28.61], [-5.16, 9.52, 30.03], [-7.47, 1.23, 29.93], [-5.55, 1.58, 28.13]], "largest_force_eV_per_A": 0.065}, "notes_on_the_results": {"warnings": ["K₂SnCl₆'s bare levels, and so the dipole, are those of its partly filled plane, and may be far from a real surface's. So may the line-up, where the crystals hardly bond.", "The Fermi level has reached r²SCAN's own conduction band, whose carriers hold it back, so the barriers are less sure. The edges are read just behind the relaxed atoms.", "The joined cell has rearranged, moving an atom of Cl in K₂SnCl₆ by 3.9 Å and an atom of Nd in NdPt₂ by 4.1 Å, and another search could end elsewhere.", "The crystals have begun to react or mix, and the values include that. These atoms have lost at least half of their shortest bonds to their own crystal, and are bonded to the other: 1 Sn of K₂SnCl₆ (from Cl to Pt), 5 Cl of K₂SnCl₆ (from Sn to Nd), 2 Cl of K₂SnCl₆ (from Sn to Pt) and 1 Nd of NdPt₂ (from Pt to Cl).", "Alone, the slab of NdPt₂ has rearranged, moving an atom of Nd by 2.6 Å. Its bare levels are that slab's, and the work is measured against it."]}, "run_times": ["structure search with the learned potential PET-MAD and D3 (198 atoms): 610 s on 16 vCPUs (Intel Xeon).", "r²SCAN+rVV10 potentials and edges of a bulk crystal in our DFT code (9 atoms): 5 s on 16 vCPUs (AMD EPYC).", "HSE06 band edges of a bulk crystal in our DFT code (9 atoms): 8 s on 16 vCPUs (AMD EPYC).", "r²SCAN+rVV10 relaxation of a slab in our DFT code, 5 runs (90 to 198 atoms): 161 to 4,077 s each on 16 vCPUs (AMD EPYC, Intel Xeon).", "r²SCAN+rVV10 single point of a slab in our DFT code, 2 runs (198 atoms): 322 to 534 s each on 60 vCPUs (AMD EPYC, Intel Xeon).", "r²SCAN+rVV10 single point of a slab in our DFT code, 3 runs (90 to 108 atoms): 255 to 306 s each on 16 vCPUs (Intel Xeon)."]}